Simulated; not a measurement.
{"formula": "FrAsCl6", "space_group": "C2/c", "property": "Bader charges", "method": {"name": "r²SCAN+rVV10, with Bader's analysis of the density", "program": "our DFT code", "known_error": "In our tests on over 100 crystals, our DFT code's and VASP's mean charges of an element differed by 0.01 e in the median, and by about 0.3 e at most, in perchlorates, where our DFT code's match a calculation with all the electrons."}, "notes": ["A Bader charge is not an oxidation state: in a salt it's usually smaller, and in an alloy it also counts how the atoms share the space.", "Our own script averages the atoms' charges, and gives any maximum of the density on a bond between two like atoms of a non-metal or metalloid to those atoms.", "The values leave out spin–orbit coupling.", "The remaining notes are on the crystal's structure and ground state.", "Nearly all the compounds of Fr from which the hull is built are copies of like elements' compounds, so a missing competing phase is likelier than usual.", "The gap of a halide in r²SCAN+rVV10 is typically 25 to 35% too narrow, by our tests."], "structure": {"cell": {"a": 11.951, "b": 6.415, "c": 12.201, "beta": 104.09}, "sites": [["Fr", "4e", 0, 0.145, 0.25], ["As", "4c", 0.25, 0.25, 0], ["Cl", "8f", 0.0742, 0.3549, 0.8969], ["Cl", "8f", 0.1685, 0.0417, 0.5496], ["Cl", "8f", 0.2183, 0.4196, 0.153]], "relaxed_in": "r²SCAN+rVV10", "starting_structure": "a guess, made by putting other elements into another crystal's structure, with its cell estimated from like compounds, by learned potentials and a fit to DFT's volumes"}, "values": {"mean_charges_e": {"Fr": 0.9, "As": 1.86, "Cl": -0.46}, "mean_basin_volumes_Å3": {"Fr": 40.1, "As": 9.6, "Cl": 29.5}}, "ground_state": {"method": "r²SCAN+rVV10", "program": "our DFT code", "energy_above_hull_meV_per_atom": 0, "magnetic_order": "none"}, "run_times": {"this_property": ["Our DFT code, r²SCAN+rVV10 single point with Bader charges (16 atoms, 100 k-points): 36 s on 16 vCPUs (Intel Xeon)."]}}